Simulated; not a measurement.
{"material": "P-31m Ta₂N(10-10) on Cmcm CsCuO(100)", "family": "metals on semiconductors and insulators", "design": {"substrate": "CsCuO", "film": "Ta2N", "fit": 1}, "method": "One abrupt interface between two stoichiometric slabs in vacuum, at 0 K, with the film strained to the substrate. Each crystal was relaxed beforehand in r²SCAN+rVV10 in VASP. The learned potential PET-MAD ranked its faces and endings, and with D3 chose the arrangement, and but for a ferromagnet set the film's thinning and inner displacements and each slab's far face, which DFT holds as they are. r²SCAN+rVV10 in our DFT code (PAW, 480 eV, dipole correction) relaxed up to 6 Å on each side of the interface, and the same atoms of each slab alone, for up to three pairs of endings. The values are those of the pair with the highest work of separation less what its two cuts cost in the potential. Band edges are those of the unstrained bulk crystals in HSE06, plus any spin–orbit shift from r²SCAN in VASP, lined up by the atoms' potentials in each slab's middle, and followed to the interface along any field there.", "check_against_measurements": {"summary": "The barriers were compared with published measurements on 249 pairs, whatever face was measured and with a pair's two barriers related by its measured gap, and were 0.45 eV off for electrons and 0.53 for holes (root mean square), with the largest misses on wide gaps. Their differences between two substrates under one metal beat predicting none, though for electrons only narrowly without the gaps of over 5 eV, but those between two metals on one substrate didn't: they were 0.44 eV off against 0.38, though 70% of those measured at 0.2 eV or more had the right sign. The works were compared with those of 62 pairs, mostly from liquid drops on ceramics or glass and then raised by 28% (the median by which the solid metals' calculated surface energies exceed their liquids' measured surface tensions), and were 0.76 J/m² too high on average, most of all on nitrides, SiC and diamond, and their differences were worse than predicting none (1.04 against 0.54 J/m²). The dipole is unchecked. Where two metals' barriers were calculated to differ by 0.65 eV or more, the measured difference was typically a third of that, so a ranking of metals is the calculation's, and may not hold in real contacts. The 25 electron barriers that were calculated at 0.6 eV or less, with 1.5 eV or more for holes, were 0.5 eV too low on average. About a fifth of the library was added after this comparison: most of its magnets, ordered alloys and semimetals, every crystal of over 24 atoms, and those with Pr, Nd or a noble gas. Eleven electron barriers with those metals, seven of them Cr's, were then 0.77 eV off, or 0.43 without Cr on BN, which was 2.2 eV too low. Three more were stopped unfinished.", "properties": {"electron barrier": {"bar": "missed, with an error in a change of substrate of 0.63 eV, against a bar of 0.40 and 1.31 for predicting no change", "least_change_taken_as_resolved": "0.65 eV"}, "hole barrier": {"bar": "missed, with an error in a change of substrate of 0.80 eV, against a bar of 0.40 and 1.71 for predicting no change", "least_change_taken_as_resolved": "0.8 eV"}}, "failed": {"a barrier's change between two metals on one substrate": "an error of 0.44 eV, against a bar of 0.40 and 0.38 for predicting no change", "work of separation": "an error in a change of 1.04 J/m², against a bar of 0.45 and 0.54 for predicting no change"}}, "known_limit": "Against measurements of liquid metals on crystals with a gap, this method's works of separation did worse than predicting no change. They are those of ideal, clean faces, and can be many times the measured ones, above all on diamond, SiC and nitrides.", "warnings": ["Nothing tests whether the two crystals would react, or whether this interface could be grown. Other faces, endings or oxygen contents can give very different values."], "substrate": {"formula": "CsCuO", "space_group": "Cmcm", "lattice_lengths_A": [6.007, 10.218, 4.916], "face": "(100)", "cells_in_the_ending": 1, "outer_planes_before_relaxing": "Cs₂Cu₂O₂, Cs₂Cu₂O₂ at 3.0 Å", "hse06_gap_eV": 2.19, "spin_orbit_coupling_included": true, "bare_ionisation_energy_eV": 3.3, "bare_electron_affinity_eV": 1.12}, "film": {"formula": "Ta2N", "space_group": "P-31m", "lattice_lengths_A": [5.279, 5.279, 4.923], "face": "(10-10)", "cells_in_the_ending": 1, "outer_planes_before_relaxing": "Ta₂N, Ta₂N at 1.5 Å", "bare_work_function_eV": 4.24}, "fit": "2 cells of Ta₂N(10-10) on 1 of CsCuO(100), with [0001] along [001], in 50.2 Å² and 102 atoms; the film is strained by −0.1% and −3.2% in the plane and +1.4% along its normal", "values": {"electron_barrier_eV": 0.53, "hole_barrier_eV": 1.66, "work_of_separation_J_per_m2": 1.53, "shortest_distance_across_A": 2.05, "interface_dipole_eV": 2.6}, "standard_errors": {}, "definitions": {"electron_barrier_eV": "The substrate's conduction edge less the Fermi level.", "hole_barrier_eV": "The Fermi level less the substrate's valence edge.", "work_of_separation_J_per_m2": "The energy to part the interface into two relaxed slabs, with the film still strained.", "shortest_distance_across_A": "The shortest distance between an atom of the substrate and one of the film.", "interface_dipole_eV": "How far joining raises the film's levels against the substrate's, from where a common vacuum level puts them."}, "search": ["the learned potential PET-MAD, with D3's dispersion, relaxed 32 placings, and has a work of separation of 1.55 J/m² for this one", "CsCuO ends, before relaxing and in one cell of its face, in Cs₂Cu₂O₂, Cs₂Cu₂O₂ at 3.0 Å", "Ta₂N ends, before relaxing and in one cell of its face, in Ta₂N, Ta₂N at 1.5 Å"], "other_endings": [], "bonding": "shortest distance across 2.05 Å (Ta–O, the film's atom first); contacts within 1.17 times their covalent radii and 0.7 Å of both atoms' shortest: Ta–O 4.0 per nm² at 2.05 Å, N–Cs 4.0 per nm² at 3.28–3.29 Å, Ta–Cs 4.0 per nm² at 3.31 Å", "structure": {"cell_A": [[4.916, 0.0, 0.0], [0.0, 10.218, 0.0], [0.0, 0.0, 50.4]], "symbols": "Cs Cs Cu Cu O O Cs Cs Cu Cu O O Cs Cs Cu Cu O O Cs Cs Cu Cu O O Cs Cs Cu Cu O O Cs Cs Cu Cu O O Cs Cs Cu Cu O O Cs Cs Cu Cu O O Ta Ta N Ta Ta N Ta Ta N Ta Ta N Ta Ta N Ta Ta N Ta Ta N Ta Ta N Ta Ta N Ta Ta N Ta Ta N Ta Ta N Ta Ta N Ta Ta N Ta Ta N Ta Ta N Ta Ta N Ta Ta N", "substrate_atoms": 48, "positions_from_the_learned_potential_A": [[3.69, 8.2, 7.18], [1.23, 2.04, 7.18], [4.91, 5.12, 7.33], [2.45, 5.12, 7.33], [3.68, 3.78, 7.34], [1.22, 6.46, 7.34], [3.69, 3.24, 10.26], [1.24, 6.99, 10.26], [4.92, 0.0, 10.12], [2.46, 0.01, 10.12], [3.68, 8.88, 10.12], [1.23, 1.34, 10.11], [3.69, 8.38, 13.22], [1.23, 1.84, 13.22], [0.0, 5.11, 13.22], [2.46, 5.11, 13.22], [3.69, 3.76, 13.22], [1.23, 6.45, 13.22], [3.69, 3.27, 16.22], [1.23, 6.95, 16.22], [0.0, 0.0, 16.22], [2.46, 0.0, 16.22], [3.69, 8.87, 16.22], [1.23, 1.34, 16.22], [3.69, 8.38, 19.23], [1.23, 1.84, 19.23], [0.0, 5.11, 19.23], [2.46, 5.11, 19.23], [3.69, 3.76, 19.23], [1.23, 6.45, 19.23], [3.69, 3.27, 22.23], [1.23, 6.95, 22.23], [0.0, 0.0, 22.23], [2.46, 0.0, 22.23], [3.69, 8.87, 22.23], [1.23, 1.34, 22.23], [3.66, 8.33, 25.15], [1.21, 1.87, 25.16], [4.89, 5.1, 25.2], [2.43, 5.1, 25.21], [3.66, 3.75, 25.22], [1.2, 6.44, 25.21], [3.73, 3.19, 28.06], [1.13, 6.99, 28.07], [4.87, 10.2, 28.54], [2.41, 10.2, 28.39], [3.64, 8.86, 28.66], [1.18, 1.32, 28.66], [1.34, 0.88, 43.06], [3.46, 4.21, 43.06], [2.4, 2.54, 43.22], [3.63, 1.68, 41.64], [1.17, 3.41, 41.64], [4.86, 10.2, 41.7], [3.66, 4.26, 40.1], [1.14, 0.82, 40.09], [2.4, 2.54, 40.09], [1.15, 3.38, 38.55], [3.65, 1.7, 38.55], [2.4, 10.21, 38.57], [3.64, 4.26, 37.01], [1.16, 0.83, 37.01], [4.86, 2.54, 37.01], [3.66, 1.68, 35.46], [1.16, 3.37, 35.47], [2.4, 5.1, 35.47], [1.13, 0.83, 33.91], [3.66, 4.25, 33.97], [2.42, 2.52, 33.92], [3.67, 1.65, 32.36], [1.15, 3.37, 32.4], [4.86, 5.1, 32.41], [3.49, 4.27, 31.02], [1.32, 0.95, 30.75], [2.46, 2.57, 30.89], [1.34, 5.99, 43.06], [3.46, 9.32, 43.06], [2.4, 7.65, 43.22], [3.63, 6.78, 41.64], [1.17, 8.52, 41.64], [4.86, 5.1, 41.7], [3.66, 9.37, 40.1], [1.14, 5.93, 40.09], [2.4, 7.65, 40.09], [1.15, 8.49, 38.55], [3.65, 6.81, 38.55], [2.4, 5.1, 38.57], [3.64, 9.37, 37.01], [1.16, 5.94, 37.01], [4.86, 7.65, 37.01], [3.65, 6.82, 35.47], [1.14, 8.51, 35.46], [2.4, 10.21, 35.43], [1.14, 5.94, 33.97], [3.67, 9.36, 33.9], [2.39, 7.67, 33.92], [3.65, 6.82, 32.4], [1.13, 8.53, 32.36], [4.86, 10.2, 32.18], [3.49, 9.23, 30.75], [1.32, 5.91, 31.03], [2.34, 7.62, 30.89]], "relaxed_positions_A": [[3.69, 8.2, 7.18], [1.23, 2.04, 7.18], [4.91, 5.12, 7.33], [2.45, 5.12, 7.33], [3.68, 3.78, 7.34], [1.22, 6.46, 7.34], [3.69, 3.24, 10.26], [1.24, 6.99, 10.26], [4.92, 0.0, 10.12], [2.46, 0.01, 10.12], [3.68, 8.88, 10.12], [1.23, 1.34, 10.11], [3.69, 8.38, 13.22], [1.23, 1.84, 13.22], [0.0, 5.11, 13.22], [2.46, 5.11, 13.22], [3.69, 3.76, 13.22], [1.23, 6.45, 13.22], [3.69, 3.27, 16.22], [1.23, 6.95, 16.22], [0.0, 0.0, 16.22], [2.46, 0.0, 16.22], [3.69, 8.87, 16.22], [1.23, 1.34, 16.22], [3.69, 8.38, 19.23], [1.23, 1.84, 19.23], [0.0, 5.11, 19.23], [2.46, 5.11, 19.23], [3.69, 3.76, 19.23], [1.23, 6.45, 19.23], [3.69, 3.27, 22.23], [1.23, 6.95, 22.23], [0.0, 0.0, 22.23], [2.46, 0.0, 22.23], [3.69, 8.87, 22.23], [1.23, 1.34, 22.23], [3.67, 8.36, 25.17], [1.21, 1.84, 25.18], [4.9, 5.1, 25.14], [2.44, 5.1, 25.15], [3.67, 3.77, 25.15], [1.21, 6.44, 25.14], [3.71, 3.12, 28.02], [1.16, 7.08, 28.01], [4.87, 10.2, 28.61], [2.41, 10.21, 28.49], [3.65, 8.86, 28.83], [1.17, 1.34, 28.83], [1.35, 0.88, 43.14], [3.47, 4.2, 43.14], [2.41, 2.54, 43.3], [3.64, 1.67, 41.72], [1.17, 3.4, 41.72], [4.87, 10.2, 41.79], [3.67, 4.26, 40.18], [1.15, 0.82, 40.18], [2.41, 2.54, 40.17], [1.16, 3.38, 38.63], [3.66, 1.7, 38.64], [2.41, 10.2, 38.65], [3.64, 4.25, 37.09], [1.17, 0.83, 37.09], [4.87, 2.54, 37.09], [3.66, 1.68, 35.54], [1.16, 3.38, 35.54], [2.41, 5.1, 35.54], [1.15, 0.83, 33.98], [3.66, 4.24, 34.01], [2.41, 2.53, 34.02], [3.66, 1.66, 32.44], [1.15, 3.36, 32.45], [4.86, 5.1, 32.47], [3.49, 4.26, 31.11], [1.3, 0.93, 30.83], [2.45, 2.57, 31.0], [1.35, 5.99, 43.14], [3.47, 9.31, 43.14], [2.41, 7.65, 43.3], [3.64, 6.78, 41.72], [1.17, 8.51, 41.72], [4.87, 5.09, 41.79], [3.67, 9.37, 40.18], [1.15, 5.93, 40.18], [2.41, 7.65, 40.17], [1.16, 8.49, 38.63], [3.66, 6.81, 38.64], [2.41, 5.1, 38.65], [3.64, 9.36, 37.09], [1.17, 5.94, 37.09], [4.87, 7.65, 37.09], [3.66, 6.81, 35.54], [1.15, 8.51, 35.54], [2.41, 10.2, 35.52], [1.15, 5.95, 34.01], [3.67, 9.36, 33.98], [2.4, 7.66, 34.02], [3.66, 6.84, 32.45], [1.15, 8.53, 32.44], [4.87, 10.2, 32.32], [3.52, 9.26, 30.83], [1.32, 5.94, 31.11], [2.37, 7.62, 31.0]], "largest_force_eV_per_A": 0.043}, "run_times": ["structure search with the learned potential PET-MAD and D3 (102 atoms): 137 s on 16 vCPUs (Intel Xeon).", "r²SCAN+rVV10 potentials and edges of a bulk crystal in our DFT code (6 atoms): 5 s on 16 vCPUs (AMD EPYC).", "HSE06 band edges of a bulk crystal in our DFT code (6 atoms): 8 s on 16 vCPUs (AMD EPYC).", "r²SCAN+rVV10 relaxation of a slab in our DFT code, 3 runs (48 to 102 atoms): 53 to 666 s each on 16 vCPUs (AMD EPYC, Intel Xeon).", "r²SCAN+rVV10 single point of a slab in our DFT code, 3 runs (48 to 102 atoms): 73 to 384 s each on 16 vCPUs (AMD EPYC, Intel Xeon)."]}